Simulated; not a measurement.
{"series": "Ordered monolayers: R = dodecyl; bare Mo(110); 4.77 molecules per nm²", "what_changes": "the head", "about": "These values are gathered from the members' own records, and the series may have further members that aren't given here. A pair of members is compared in the methods that have both. The methods disagree on it if two put it in opposite orders, each by more than any stated margin, and it's otherwise too close to tell if one is within that margin. Signs are counted likewise. A percentage is null where the mean size is within the margin. Agreement between methods doesn't show that they're right.", "quantities": [{"quantity": "the energy of the equation, per molecule, in eV", "methods_and_checks": ["Plane-wave PAW DFT in VASP 6.6.1, at 0 K with no vibrations. rev-vdW-DF2 relaxed the structures, and r²SCAN+rVV10, optB88-vdW and BEEF-vdW are single points on those. These calculations missed our marks against measured monolayers, as their changes of work function are off by 69 to 87%, mostly too negative, and their energies are unchecked. A second, harder search of 55 random layers found a packing over 0.1 eV lower for 3 of them, by up to 0.3 eV (16%). It moved their changes of work function, which depend strongly on the packing, by about 0.14 eV (12%) on average, and by up to 1.6 eV."], "members": [{"member": "R–COOH → RCOO* + ½ H₂", "note": "A carboxylate has bent over, and binds through its carbon too, with two single C–O bonds. Its dipole is unlike the upright form's.", "rev-vdW-DF2": -3.24, "r²SCAN+rVV10": -3.42, "optB88-vdW": -3.68, "BEEF-vdW": -2.42}, {"member": "R–C≡CH → RCC* + ½ H₂", "rev-vdW-DF2": -4.3, "r²SCAN+rVV10": -4.57, "optB88-vdW": -4.53, "BEEF-vdW": -3.67}, {"member": "R–NH₂ → RNH₂*", "rev-vdW-DF2": -1.94, "r²SCAN+rVV10": -2.01, "optB88-vdW": -2.35, "BEEF-vdW": -1.49}, {"member": "R–OH → RO* + ½ H₂", "rev-vdW-DF2": -2.55, "r²SCAN+rVV10": -2.67, "optB88-vdW": -2.99, "BEEF-vdW": -2.09}, {"member": "R–PO(OH)₂ → RPO₃* + H₂", "rev-vdW-DF2": -4.11, "r²SCAN+rVV10": -4.31, "optB88-vdW": -4.66, "BEEF-vdW": -3.47}, {"member": "R–PO(OH)₂ → RPO₃H* + ½ H₂", "rev-vdW-DF2": -3.8, "r²SCAN+rVV10": -4.05, "optB88-vdW": -4.31, "BEEF-vdW": -3.08}, {"member": "R–SH → RS* + ½ H₂", "rev-vdW-DF2": -3.41, "r²SCAN+rVV10": -3.6, "optB88-vdW": -3.75, "BEEF-vdW": -2.91}, {"member": "R–SO₃H → RSO₃* + ½ H₂", "rev-vdW-DF2": -3.47, "r²SCAN+rVV10": -3.74, "optB88-vdW": -3.99, "BEEF-vdW": -2.88}], "agreement": {"margin": 0.1, "all methods": {"on_each_member's_sign": {"agree": 8, "disagree": 0}, "on_each_pair's_order": {"agree": 25, "disagree": 1, "too_close_to_tell": 2}}, "r²SCAN+rVV10 against rev-vdW-DF2": {"on_each_member's_sign": {"agree": 8, "disagree": 0}, "on_each_pair's_order": {"agree": 27, "disagree": 0, "too_close_to_tell": 1}, "mean_difference": -0.194, "mean_absolute_difference_as_percent_of_the_mean_size": 5.8, "mean_absolute_difference_in_changes_between_members_as_percent_of_their_mean_size": 9.1}, "optB88-vdW against rev-vdW-DF2": {"on_each_member's_sign": {"agree": 8, "disagree": 0}, "on_each_pair's_order": {"agree": 25, "disagree": 1, "too_close_to_tell": 2}, "mean_difference": -0.43, "mean_absolute_difference_as_percent_of_the_mean_size": 12.8, "mean_absolute_difference_in_changes_between_members_as_percent_of_their_mean_size": 13.2}, "BEEF-vdW against rev-vdW-DF2": {"on_each_member's_sign": {"agree": 8, "disagree": 0}, "on_each_pair's_order": {"agree": 27, "disagree": 0, "too_close_to_tell": 1}, "mean_difference": 0.601, "mean_absolute_difference_as_percent_of_the_mean_size": 17.9, "mean_absolute_difference_in_changes_between_members_as_percent_of_their_mean_size": 16.7}}}, {"quantity": "the change of work function, in eV", "methods_and_checks": ["Plane-wave PAW DFT in VASP 6.6.1, at 0 K with no vibrations. rev-vdW-DF2 relaxed the structures, and r²SCAN+rVV10, optB88-vdW and BEEF-vdW are single points on those. These calculations missed our marks against measured monolayers, as their changes of work function are off by 69 to 87%, mostly too negative, and their energies are unchecked. A second, harder search of 55 random layers found a packing over 0.1 eV lower for 3 of them, by up to 0.3 eV (16%). It moved their changes of work function, which depend strongly on the packing, by about 0.14 eV (12%) on average, and by up to 1.6 eV."], "members": [{"member": "R–COOH → RCOO* + ½ H₂", "note": "A carboxylate has bent over, and binds through its carbon too, with two single C–O bonds. Its dipole is unlike the upright form's.", "rev-vdW-DF2": -0.91, "r²SCAN+rVV10": -0.94, "optB88-vdW": -0.83, "BEEF-vdW": -0.72}, {"member": "R–C≡CH → RCC* + ½ H₂", "rev-vdW-DF2": -0.86, "r²SCAN+rVV10": -0.88, "optB88-vdW": -0.81, "BEEF-vdW": -0.7}, {"member": "R–NH₂ → RNH₂*", "rev-vdW-DF2": -2.7, "r²SCAN+rVV10": -2.85, "optB88-vdW": -2.7, "BEEF-vdW": -2.64}, {"member": "R–OH → RO* + ½ H₂", "rev-vdW-DF2": -2.14, "r²SCAN+rVV10": -2.22, "optB88-vdW": -2.12, "BEEF-vdW": -2.03}, {"member": "R–PO(OH)₂ → RPO₃* + H₂", "rev-vdW-DF2": -1.32, "r²SCAN+rVV10": -1.28, "optB88-vdW": -1.25, "BEEF-vdW": -1.11}, {"member": "R–PO(OH)₂ → RPO₃H* + ½ H₂", "rev-vdW-DF2": -2.77, "r²SCAN+rVV10": -2.84, "optB88-vdW": -2.74, "BEEF-vdW": -2.59}, {"member": "R–SH → RS* + ½ H₂", "rev-vdW-DF2": -2.04, "r²SCAN+rVV10": -2.12, "optB88-vdW": -1.99, "BEEF-vdW": -1.86}, {"member": "R–SO₃H → RSO₃* + ½ H₂", "rev-vdW-DF2": -3.09, "r²SCAN+rVV10": -3.18, "optB88-vdW": -3.06, "BEEF-vdW": -2.9}], "agreement": {"margin": 0.3, "all methods": {"on_each_member's_sign": {"agree": 8, "disagree": 0}, "on_each_pair's_order": {"agree": 24, "disagree": 0, "too_close_to_tell": 4}}, "r²SCAN+rVV10 against rev-vdW-DF2": {"on_each_member's_sign": {"agree": 8, "disagree": 0}, "on_each_pair's_order": {"agree": 25, "disagree": 0, "too_close_to_tell": 3}, "mean_difference": -0.06, "mean_absolute_difference_as_percent_of_the_mean_size": 3.5, "mean_absolute_difference_in_changes_between_members_as_percent_of_their_mean_size": 6.3}, "optB88-vdW against rev-vdW-DF2": {"on_each_member's_sign": {"agree": 8, "disagree": 0}, "on_each_pair's_order": {"agree": 25, "disagree": 0, "too_close_to_tell": 3}, "mean_difference": 0.0412, "mean_absolute_difference_as_percent_of_the_mean_size": 2.1, "mean_absolute_difference_in_changes_between_members_as_percent_of_their_mean_size": 3.1}, "BEEF-vdW against rev-vdW-DF2": {"on_each_member's_sign": {"agree": 8, "disagree": 0}, "on_each_pair's_order": {"agree": 24, "disagree": 0, "too_close_to_tell": 4}, "mean_difference": 0.16, "mean_absolute_difference_as_percent_of_the_mean_size": 8.1, "mean_absolute_difference_in_changes_between_members_as_percent_of_their_mean_size": 5.3}}}]}